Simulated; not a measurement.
{"series": "Ordered monolayers: R–COOH → RCOO* + ½ H₂; bare Ru(0001); 3.17 molecules per nm²", "what_changes": "the tail", "about": "These values are gathered from the members' own records, and the series may have further members that aren't given here. A pair of members is compared in the methods that have both. The methods disagree on it if two put it in opposite orders, each by more than any stated margin, and it's otherwise too close to tell if one is within that margin. Signs are counted likewise. A percentage is null where the mean size is within the margin. Agreement between methods doesn't show that they're right.", "quantities": [{"quantity": "the energy of the equation, per molecule, in eV", "methods_and_checks": ["Plane-wave PAW DFT in VASP 6.6.1, at 0 K with no vibrations. rev-vdW-DF2 relaxed the structures, and r²SCAN+rVV10, optB88-vdW and BEEF-vdW are single points on those. These calculations missed our marks against measured monolayers, as their changes of work function are off by 69 to 87%, mostly too negative, and their energies are unchecked. A second, harder search of 55 random layers found a packing over 0.1 eV lower for 3 of them, by up to 0.3 eV (16%). It moved their changes of work function, which depend strongly on the packing, by about 0.14 eV (12%) on average, and by up to 1.6 eV."], "members": [{"member": "R = 1H,1H,2H,2H-perfluorohexyl", "rev-vdW-DF2": -1.7, "r²SCAN+rVV10": -1.96, "optB88-vdW": -1.99, "BEEF-vdW": -1.46}, {"member": "R = pentafluorophenyl", "note": "This layer is overcrowded: in rev-vdW-DF2 that of 2.65 per nm², at -2.25 eV a molecule, is lower even per area. A ring has leant over, and binds the metal through its own carbons, so its values are unlike an upright layer's, which in BEEF-vdW is often the lower.", "rev-vdW-DF2": -1.86, "r²SCAN+rVV10": -2.19, "optB88-vdW": -1.91, "BEEF-vdW": -0.92}, {"member": "R = phenyl", "note": "A ring has leant over, and binds the metal through its own carbons, so its values are unlike an upright layer's, which in BEEF-vdW is often the lower.", "rev-vdW-DF2": -2.39, "r²SCAN+rVV10": -2.68, "optB88-vdW": -2.33, "BEEF-vdW": -1.44}, {"member": "R = benzyl", "note": "A ring has leant over, and binds the metal through its own carbons, so its values are unlike an upright layer's, which in BEEF-vdW is often the lower.", "rev-vdW-DF2": -2.44, "r²SCAN+rVV10": -2.72, "optB88-vdW": -2.45, "BEEF-vdW": -1.39}, {"member": "R = 1H,1H,2H,2H-perfluorodecyl", "rev-vdW-DF2": -1.97, "r²SCAN+rVV10": -2.29, "optB88-vdW": -2.52, "BEEF-vdW": -1.87}, {"member": "R = 12,12,12-trifluorododecyl", "rev-vdW-DF2": -2.24, "r²SCAN+rVV10": -2.45, "optB88-vdW": -2.72, "BEEF-vdW": -1.81}, {"member": "R = biphenyl-4-yl", "rev-vdW-DF2": -1.85, "r²SCAN+rVV10": -2.05, "optB88-vdW": -2.15, "BEEF-vdW": -1.48}], "agreement": {"margin": 0.1, "all methods": {"on_each_member's_sign": {"agree": 7, "disagree": 0}, "on_each_pair's_order": {"agree": 7, "disagree": 6, "too_close_to_tell": 8}}, "r²SCAN+rVV10 against rev-vdW-DF2": {"on_each_member's_sign": {"agree": 7, "disagree": 0}, "on_each_pair's_order": {"agree": 17, "disagree": 0, "too_close_to_tell": 4}, "mean_difference": -0.27, "mean_absolute_difference_as_percent_of_the_mean_size": 13.1, "mean_absolute_difference_in_changes_between_members_as_percent_of_their_mean_size": 17.4}, "optB88-vdW against rev-vdW-DF2": {"on_each_member's_sign": {"agree": 7, "disagree": 0}, "on_each_pair's_order": {"agree": 14, "disagree": 3, "too_close_to_tell": 4}, "mean_difference": -0.231, "mean_absolute_difference_as_percent_of_the_mean_size": 12.0, "mean_absolute_difference_in_changes_between_members_as_percent_of_their_mean_size": 82.1}, "BEEF-vdW against rev-vdW-DF2": {"on_each_member's_sign": {"agree": 7, "disagree": 0}, "on_each_pair's_order": {"agree": 8, "disagree": 5, "too_close_to_tell": 8}, "mean_difference": 0.583, "mean_absolute_difference_as_percent_of_the_mean_size": 28.2, "mean_absolute_difference_in_changes_between_members_as_percent_of_their_mean_size": 131.5}}}, {"quantity": "the change of work function, in eV", "methods_and_checks": ["Plane-wave PAW DFT in VASP 6.6.1, at 0 K with no vibrations. rev-vdW-DF2 relaxed the structures, and r²SCAN+rVV10, optB88-vdW and BEEF-vdW are single points on those. These calculations missed our marks against measured monolayers, as their changes of work function are off by 69 to 87%, mostly too negative, and their energies are unchecked. A second, harder search of 55 random layers found a packing over 0.1 eV lower for 3 of them, by up to 0.3 eV (16%). It moved their changes of work function, which depend strongly on the packing, by about 0.14 eV (12%) on average, and by up to 1.6 eV."], "members": [{"member": "R = 1H,1H,2H,2H-perfluorohexyl", "rev-vdW-DF2": 0.53, "r²SCAN+rVV10": 0.54, "optB88-vdW": 0.59, "BEEF-vdW": 0.72}, {"member": "R = pentafluorophenyl", "note": "This layer is overcrowded: in rev-vdW-DF2 that of 2.65 per nm², at -2.25 eV a molecule, is lower even per area. A ring has leant over, and binds the metal through its own carbons, so its values are unlike an upright layer's, which in BEEF-vdW is often the lower.", "rev-vdW-DF2": 1.08, "r²SCAN+rVV10": 1.15, "optB88-vdW": 1.16, "BEEF-vdW": 1.33}, {"member": "R = phenyl", "note": "A ring has leant over, and binds the metal through its own carbons, so its values are unlike an upright layer's, which in BEEF-vdW is often the lower.", "rev-vdW-DF2": -1.36, "r²SCAN+rVV10": -1.34, "optB88-vdW": -1.3, "BEEF-vdW": -1.17}, {"member": "R = benzyl", "note": "A ring has leant over, and binds the metal through its own carbons, so its values are unlike an upright layer's, which in BEEF-vdW is often the lower.", "rev-vdW-DF2": -1.45, "r²SCAN+rVV10": -1.44, "optB88-vdW": -1.4, "BEEF-vdW": -1.26}, {"member": "R = 1H,1H,2H,2H-perfluorodecyl", "rev-vdW-DF2": -0.08, "r²SCAN+rVV10": -0.07, "optB88-vdW": -0.02, "BEEF-vdW": 0.1}, {"member": "R = 12,12,12-trifluorododecyl", "rev-vdW-DF2": -0.21, "r²SCAN+rVV10": -0.21, "optB88-vdW": -0.16, "BEEF-vdW": -0.05}, {"member": "R = biphenyl-4-yl", "rev-vdW-DF2": -1.5, "r²SCAN+rVV10": -1.52, "optB88-vdW": -1.46, "BEEF-vdW": -1.34}], "agreement": {"margin": 0.3, "all methods": {"on_each_member's_sign": {"agree": 5, "disagree": 0, "too_close_to_tell": 2}, "on_each_pair's_order": {"agree": 17, "disagree": 0, "too_close_to_tell": 4}}, "r²SCAN+rVV10 against rev-vdW-DF2": {"on_each_member's_sign": {"agree": 5, "disagree": 0, "too_close_to_tell": 2}, "on_each_pair's_order": {"agree": 17, "disagree": 0, "too_close_to_tell": 4}, "mean_difference": 0.0143, "mean_absolute_difference_as_percent_of_the_mean_size": 2.3, "mean_absolute_difference_in_changes_between_members_as_percent_of_their_mean_size": 2.4}, "optB88-vdW against rev-vdW-DF2": {"on_each_member's_sign": {"agree": 5, "disagree": 0, "too_close_to_tell": 2}, "on_each_pair's_order": {"agree": 17, "disagree": 0, "too_close_to_tell": 4}, "mean_difference": 0.0571, "mean_absolute_difference_as_percent_of_the_mean_size": 6.4, "mean_absolute_difference_in_changes_between_members_as_percent_of_their_mean_size": 1.2}, "BEEF-vdW against rev-vdW-DF2": {"on_each_member's_sign": {"agree": 5, "disagree": 0, "too_close_to_tell": 2}, "on_each_pair's_order": {"agree": 17, "disagree": 0, "too_close_to_tell": 4}, "mean_difference": 0.189, "mean_absolute_difference_as_percent_of_the_mean_size": 21.3, "mean_absolute_difference_in_changes_between_members_as_percent_of_their_mean_size": 2.6}}}]}